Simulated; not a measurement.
{"formula": "CmTiO4", "space_group": "P2/c", "property": "orbital make-up of the electronic states", "method": {"name": "r²SCAN, with Löwdin's projections of the states", "program": "our DFT code", "known_error": "In our tests on 61 crystals, our DFT code and VASP agreed within 0.05 eV on a centre and 1 point on a share nine times in ten, but another choice of orbitals often changes a share by 10 to 60% of itself, and typically moves a centre by 0.1 eV, or by 0.3 for an early metal's d and 0.7 for a metal's p."}, "notes": ["Our DFT code projects the states on free atoms' orbitals, made orthogonal by Löwdin's method, and our own script averages over energy, so counts and shares are approximate.", "A shell's centre is the mean energy of the middle 80% of its filled states, over all its element's atoms, and its marks are the means around their 10% and 90% points. Its count includes its share of the bonds, so a formally empty shell has one too.", "What a shell has below the lowest energy that is counted, as in the 2s bands of N, O and F, is left out, so its count can be short.", "Energies are from the Fermi level, and states are counted down to −12 eV. A shell may have gaps between its marks, so its centre is a mean and needn't be a level. Weight in a distant band can pull a mark far out, and the centre too.", "In reality the 5f states of Cm are much changed by spin–orbit coupling and by correlation, which are left out, so their figures are only a rough guide.", "Densities of states are of both spins, and are converged to about 5%, except beside narrow peaks and in dips. Those at the Fermi level are averaged over about 0.1 eV, so beside a steep edge they take in its tail.", "The rest of the states lies in shells that aren't named, such as most elements' outer s, or in no orbital, as between the atoms. Most metals' empty p shells aren't projected on, so their neighbours' counts and shares take in part of that weight.", "The d shell of Cm is wide enough to take in part of the neighbours' states, so its weight in the filled states and at the Fermi level can be too high.", "The remaining notes are on the crystal's structure and ground state.", "Nearly all the compounds of Cm from which the hull is built are copies of like elements' compounds, so a missing competing phase is likelier than usual.", "A partly filled 5f shell has several states in r²SCAN, and a calculation can end in one that is up to 0.1 eV per atom above the lowest, with another gap and another ranking of the magnetic orders.", "The ground state's moments on curium are the spins alone, without the orbital moments that spin–orbit coupling brings. The real moments on curium, and their order, may be quite different, or they may vanish.", "Without a U, r²SCAN can turn an insulating oxide or halide with moments into a metal.", "r²SCAN can choose the wrong magnetic order in a metal."], "structure": {"cell": {"a": 5.062, "b": 5.459, "c": 5.286, "beta": 98.18}, "sites": [["Cm", "2e", 0, 0.2225, 0.25], ["Ti", "2f", 0.5, 0.6684, 0.25], ["O", "4g", 0.248, 0.0952, 0.6131], ["O", "4g", 0.2734, 0.4339, 1.0038]], "relaxed_in": "r²SCAN", "starting_structure": "a guess, made by putting other elements into another crystal's structure, with its cell estimated from like compounds, by learned potentials and a fit to DFT's volumes"}, "values": {"filled_shells": {"Cm 6d": {"electrons_per_atom": 1.3, "centre_eV": -3.28, "lower_mark_eV": -4.5, "upper_mark_eV": -1.3}, "Cm 5f": {"electrons_per_atom": 6.9, "centre_eV": -1.54, "lower_mark_eV": -2.9, "upper_mark_eV": -0.5}, "Ti 3d": {"electrons_per_atom": 1.9, "centre_eV": -3.35, "lower_mark_eV": -4.4, "upper_mark_eV": -1.2}, "O 2p": {"electrons_per_atom": 4.8, "centre_eV": -2.54, "lower_mark_eV": -4.3, "upper_mark_eV": -0.8}}, "states_at_the_fermi_level_per_eV_per_atom": 0.34, "mean_states_per_eV_per_atom_in_ranges_from_the_fermi_level": {"−1.5 to 0 eV": 1.01, "−0.3 to 0 eV": 0.56, "0 to 0.3 eV": 0.42, "0 to 1.5 eV": 0.11}, "shares_at_the_fermi_level_percent": {"O 2p": 57, "Cm 5f": 36, "Ti 3d": 3, "Cm 6d": 2, "the rest": 2}, "states_at_the_fermi_level_per_eV_per_atom_of_its_element": {"Cm 6d": 0.031, "Cm 5f": 0.72, "Ti 3d": 0.068, "O 2p": 0.29}}, "ground_state": {"method": "r²SCAN", "program": "our DFT code", "energy_above_hull_meV_per_atom": 104, "magnetic_order": "ferromagnetic"}, "notes_on_the_results": {"notes": ["Within 1.5 eV of the Fermi level the density of states, per eV and atom and averaged over about 0.1 eV, is highest (1.59) at the lower end of that range. Within 1.5 eV of the Fermi level it is lowest (0.000) at the upper end of that range.", "The remaining notes are on the crystal's structure and ground state.", "r²SCAN puts the filled 5f levels of curium too high and the empty ones too low, which can close a gap, and then makes its magnetic order unreliable."]}, "run_times": {"this_property": ["Our DFT code, r²SCAN single point with density of states (12 atoms, 7×7×7 k-mesh, 2,028-point k-mesh for the density of states, spin-polarised): 2.1 min on 16 vCPUs (Intel Xeon)."]}}